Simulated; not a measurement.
{"material": "R-3m Bi₂Te₃(0001) on P6₃/mmc MoSe₂(0001)", "family": "junctions of semiconductors and insulators", "design": {"substrate": "MoSe2", "film": "Bi2Te3", "fit": 1}, "method": "One abrupt interface between two stoichiometric slabs in vacuum, at 0 K, with the film strained to the substrate. Indices are on the axes of each space group's standard setting. Each crystal was relaxed beforehand in r²SCAN+rVV10 in VASP. The learned potential PET-MAD ranked its faces and endings, and with D3 chose the arrangement, and but for magnetic metals and some other magnets set the film's thinning and inner displacements and each slab's far face, which DFT holds as they are. r²SCAN+rVV10 in our DFT code (PAW, 480 eV, dipole correction) relaxed up to 6 Å on each side of the interface, and the same atoms of each slab alone, for up to three pairs of endings. The values are those of the pair with the highest work of separation less the cost of its two cuts, which is the potential's less what the bare slabs gain in DFT. Band edges are those of the unstrained bulk crystals in HSE06, plus any spin–orbit shift, lined up by the atoms' potentials in each slab's middle, and followed to the interface along any field there. The spin–orbit shifts of Bi₂Te₃ are HSE06's own, on that build. They're how far the whole zone's edges move, against the mean potential, when the coupling is turned on. The spin–orbit shifts of MoSe₂ are from r²SCAN in VASP.", "check_against_measurements": {"summary": "The valence offsets were compared with published measurements on 103 pairs, whatever face was measured, and the conduction offsets on 40, many of them derived from measured gaps. They were 0.91 and 0.93 eV off (root mean square). Half of the valence offsets were within 0.38 eV, but 19 missed by over 1 eV, and the worst by 3.9 eV. Sorted afterwards, those with a face that is said to be made neutral by a partly filled plane, or with a warning of a field, did no better than predicting no change, and those with a gap of over 6 eV were about 1.2 eV off. The work and the dipole are unchecked. About a fifth of the library was added after this comparison: most of its magnets, ordered alloys and semimetals, every crystal of over 24 atoms, and those with Pr, Nd or a noble gas.", "properties": {"valence offset": {"bar": "missed, with a mean error in a change of 0.92 eV, against a bar of 0.35 and 1.76 for predicting no change", "least_change_taken_as_resolved": "0.95 eV"}, "conduction offset": {"bar": "missed, with a mean error in a change of 0.70 eV, against a bar of 0.35 and 1.42 for predicting no change", "least_change_taken_as_resolved": "0.95 eV"}}}, "known_limit": "Our DFT code often warns that a k-mesh, which is shifted off Γ, lacks the crystal's symmetry. For 107 bulk crystals with that warning, the HSE06 gaps were within 0.1 eV of VASP's. Its effect on the slabs is untested.", "warnings": ["Nothing tests how far the two crystals would react in time, or whether this interface could be grown. Other faces, endings or oxygen contents can give very different values."], "caution": "Some of these results are doubtful; see the notes after them.", "substrate": {"formula": "MoSe2", "space_group": "P6_3/mmc", "lattice_lengths_A": [3.31, 3.31, 13.126], "face": "(0001)", "cells_in_the_ending": 1, "outer_planes_before_relaxing": "Se, Mo at 1.7 Å", "on_the_relaxed_bare_face": "each element's outermost atom lies at a depth of 0.0 Å for Se and 1.7 Å for Mo", "hse06_gap_eV": 1.39, "r2scan_rvv10_gap_without_spin_orbit_coupling_eV": 1.0, "spin_orbit_coupling_included": true, "bare_ionisation_energy_eV": 5.4, "bare_electron_affinity_eV": 4.01}, "film": {"formula": "Bi2Te3", "space_group": "R-3m", "lattice_lengths_A": [4.393, 4.393, 31.582], "face": "(0001)", "cells_in_the_ending": 1, "outer_planes_before_relaxing": "Te, Bi at 1.7 Å", "on_the_relaxed_bare_face": "each element's outermost atom lies at a depth of 0.0 Å for Te and 1.7 Å for Bi", "note": "The lattice lengths are the unstrained crystal's, and the bare levels the strained film's.", "hse06_gap_eV": 0.08, "r2scan_rvv10_gap_without_spin_orbit_coupling_eV": 0.72, "spin_orbit_coupling_included": true, "bare_ionisation_energy_eV": 5.31, "bare_electron_affinity_eV": 5.23}, "fit": "4 cells of Bi₂Te₃(0001) on 7 of MoSe₂(0001), with [11-20] along [5-4-10], in 66.4 Å² and 144 atoms; the film is strained by −0.3% and −0.3% in the plane and +0.4% along its normal", "values": {"valence_offset_eV": 0.05, "conduction_offset_eV": -1.25, "work_of_separation_J_per_m2": 0.27, "shortest_distance_across_A": 3.67, "interface_dipole_eV": -0.03, "alignment": "between types I and II, as the two valence edges are nearly level"}, "standard_errors": {}, "definitions": {"valence_offset_eV": "The film's valence edge less the substrate's.", "conduction_offset_eV": "The film's conduction edge less the substrate's.", "work_of_separation_J_per_m2": "The energy to part the interface into two relaxed slabs, with the film still strained.", "shortest_distance_across_A": "The shortest distance between an atom of the substrate and one of the film.", "interface_dipole_eV": "How far joining raises the film's levels against the substrate's, from where a common vacuum level puts them."}, "search": ["the learned potential PET-MAD, with D3's dispersion, relaxed 32 placings, and has a work of separation of 0.28 J/m² for this one", "MoSe₂ ends, before relaxing and in one cell of its face, in Se, Mo at 1.7 Å", "Bi₂Te₃ ends, before relaxing and in one cell of its face, in Te, Bi at 1.7 Å"], "other_endings": [], "bonding": "shortest distance across 3.67 Å (Te–Se, the film's atom first); contacts within 1.17 times their covalent radii and 0.7 Å of both atoms' shortest: none", "structure": {"cell_A": [[-1.655, 8.6, 0.0], [-6.62, -5.733, 0.0], [0.0, 0.0, 69.12]], "symbols": "Se Mo Se Se Mo Se Se Mo Se Se Mo Se Se Mo Se Se Mo Se Se Mo Se Se Mo Se Se Mo Se Se Mo Se Se Mo Se Se Mo Se Se Mo Se Se Mo Se Se Mo Se Se Mo Se Se Mo Se Se Mo Se Se Mo Se Se Mo Se Se Mo Se Se Mo Se Se Mo Se Se Mo Se Se Mo Se Se Mo Se Se Mo Se Se Mo Se Te Bi Te Bi Te Te Bi Te Bi Te Te Bi Te Bi Te Te Bi Te Bi Te Te Bi Te Bi Te Te Bi Te Bi Te Te Bi Te Bi Te Te Bi Te Bi Te Te Bi Te Bi Te Te Bi Te Bi Te Te Bi Te Bi Te Te Bi Te Bi Te", "substrate_atoms": 84, "positions_from_the_learned_potential_A": [[-3.31, -1.91, 6.93], [-4.96, -0.96, 8.58], [-3.31, -1.91, 10.23], [-4.96, -0.96, 13.52], [-3.31, -1.91, 15.18], [-4.96, -0.96, 16.84], [-3.31, -1.91, 20.08], [-4.96, -0.96, 21.74], [-3.31, -1.91, 23.4], [-4.97, -0.97, 26.66], [-3.31, -1.92, 28.31], [-4.98, -0.98, 29.95], [-4.96, 0.96, 6.93], [-6.62, 1.91, 8.58], [-4.96, 0.95, 10.23], [-6.62, 1.91, 13.52], [-4.96, 0.96, 15.18], [-6.62, 1.91, 16.84], [-4.96, 0.96, 20.08], [-6.62, 1.91, 21.74], [-4.96, 0.96, 23.4], [-6.62, 1.89, 26.66], [-4.97, 0.94, 28.32], [-6.62, 1.9, 29.97], [-1.65, 0.96, 6.93], [-3.31, 1.91, 8.58], [-1.65, 0.95, 10.23], [-3.31, 1.91, 13.52], [-1.66, 0.96, 15.18], [-3.31, 1.91, 16.84], [-1.66, 0.96, 20.08], [-3.31, 1.91, 21.74], [-1.66, 0.96, 23.4], [-3.31, 1.89, 26.67], [-1.66, 0.94, 28.32], [-3.31, 1.89, 29.98], [-3.31, 3.82, 6.93], [-4.96, 4.78, 8.58], [-3.31, 3.82, 10.23], [-4.96, 4.78, 13.52], [-3.31, 3.82, 15.18], [-4.96, 4.78, 16.84], [-3.31, 3.82, 20.08], [-4.96, 4.78, 21.74], [-3.31, 3.82, 23.4], [-4.96, 4.76, 26.66], [-3.31, 3.8, 28.32], [-4.97, 4.77, 29.96], [-6.62, 3.82, 6.93], [-6.62, -3.82, 8.58], [-6.62, 3.82, 10.23], [-6.62, -3.82, 13.52], [-6.62, 3.82, 15.18], [-6.62, -3.82, 16.84], [-6.62, 3.82, 20.08], [-6.62, -3.82, 21.74], [-6.62, 3.82, 23.4], [-6.62, -3.84, 26.66], [-6.61, 3.8, 28.31], [-6.61, -3.84, 29.95], [-6.62, -1.91, 6.93], [-1.65, 4.78, 8.58], [-6.62, -1.91, 10.23], [-1.66, 4.78, 13.52], [-6.62, -1.91, 15.18], [-1.66, 4.78, 16.84], [-6.62, -1.91, 20.08], [-1.66, 4.78, 21.74], [-6.62, -1.91, 23.4], [-1.66, 4.76, 26.66], [-6.63, -1.93, 28.3], [-1.65, 4.75, 29.97], [-1.65, 6.69, 6.93], [-1.65, -0.96, 8.58], [-1.65, 6.69, 10.23], [-1.66, -0.96, 13.52], [-1.66, 6.69, 15.18], [-1.66, -0.96, 16.84], [-1.66, 6.69, 20.08], [-1.66, -0.96, 21.74], [-1.66, 6.69, 23.4], [-1.65, -0.97, 26.66], [-1.66, 6.67, 28.32], [-1.66, -0.97, 29.97], [-2.46, 4.05, 62.19], [-6.59, -1.2, 60.48], [-1.63, 6.44, 58.41], [-2.46, 4.05, 56.37], [-6.6, -1.2, 54.64], [-1.63, 6.44, 51.61], [-5.77, 1.18, 49.89], [-6.6, -1.2, 47.84], [-1.63, 6.44, 45.79], [-5.77, 1.18, 44.06], [-6.6, -1.2, 41.04], [-1.63, 6.44, 39.31], [-2.45, 4.06, 37.27], [-6.59, -1.19, 35.2], [-1.63, 6.45, 33.48], [-1.63, -0.25, 62.19], [-7.42, 3.1, 60.48], [-0.8, 2.14, 58.41], [-1.63, -0.25, 56.37], [-7.43, 3.1, 54.64], [-0.81, 2.14, 51.61], [-4.94, -3.12, 49.89], [-7.43, 3.1, 47.84], [-0.81, 2.14, 45.79], [-4.94, -3.12, 44.06], [-7.43, 3.1, 41.04], [-0.81, 2.14, 39.31], [-1.63, -0.26, 37.27], [-7.43, 3.1, 35.2], [-0.84, 2.16, 33.51], [-5.77, 1.19, 62.19], [-3.28, 1.66, 60.48], [-4.94, 3.58, 58.41], [-5.77, 1.18, 56.37], [-3.29, 1.66, 54.64], [-4.94, 3.57, 51.61], [-2.46, 4.05, 49.89], [-3.29, 1.66, 47.84], [-4.94, 3.57, 45.79], [-2.46, 4.05, 44.06], [-3.29, 1.66, 41.04], [-4.94, 3.57, 39.31], [-5.78, 1.19, 37.27], [-3.29, 1.67, 35.24], [-4.95, 3.55, 33.49], [-4.94, -3.11, 62.19], [-4.11, 5.96, 60.48], [-4.11, -0.72, 58.41], [-4.94, -3.12, 56.37], [-4.12, 5.96, 54.64], [-4.12, -0.73, 51.61], [-1.63, -0.25, 49.89], [-4.12, 5.96, 47.84], [-4.12, -0.73, 45.79], [-1.63, -0.25, 44.06], [-4.12, 5.96, 41.04], [-4.12, -0.73, 39.31], [-4.94, -3.11, 37.27], [-4.11, 5.96, 35.2], [-4.08, -0.71, 33.5]], "relaxed_positions_A": [[-3.31, -1.91, 6.93], [-4.96, -0.96, 8.58], [-3.31, -1.91, 10.23], [-4.96, -0.96, 13.52], [-3.31, -1.91, 15.18], [-4.96, -0.96, 16.84], [-3.31, -1.91, 20.08], [-4.96, -0.96, 21.74], [-3.31, -1.91, 23.4], [-4.97, -0.97, 26.64], [-3.31, -1.92, 28.3], [-4.98, -0.98, 29.95], [-4.96, 0.96, 6.93], [-6.62, 1.91, 8.58], [-4.96, 0.95, 10.23], [-6.62, 1.91, 13.52], [-4.96, 0.96, 15.18], [-6.62, 1.91, 16.84], [-4.96, 0.96, 20.08], [-6.62, 1.91, 21.74], [-4.96, 0.96, 23.4], [-6.62, 1.89, 26.65], [-4.97, 0.94, 28.31], [-6.62, 1.9, 29.97], [-1.65, 0.96, 6.93], [-3.31, 1.91, 8.58], [-1.65, 0.95, 10.23], [-3.31, 1.91, 13.52], [-1.66, 0.96, 15.18], [-3.31, 1.91, 16.84], [-1.66, 0.96, 20.08], [-3.31, 1.91, 21.74], [-1.66, 0.96, 23.4], [-3.31, 1.9, 26.65], [-1.65, 0.94, 28.31], [-3.31, 1.89, 29.97], [-3.31, 3.82, 6.93], [-4.96, 4.78, 8.58], [-3.31, 3.82, 10.23], [-4.96, 4.78, 13.52], [-3.31, 3.82, 15.18], [-4.96, 4.78, 16.84], [-3.31, 3.82, 20.08], [-4.96, 4.78, 21.74], [-3.31, 3.82, 23.4], [-4.96, 4.76, 26.64], [-3.31, 3.81, 28.31], [-4.97, 4.77, 29.95], [-6.62, 3.82, 6.93], [-6.62, -3.82, 8.58], [-6.62, 3.82, 10.23], [-6.62, -3.82, 13.52], [-6.62, 3.82, 15.18], [-6.62, -3.82, 16.84], [-6.62, 3.82, 20.08], [-6.62, -3.82, 21.74], [-6.62, 3.82, 23.4], [-6.62, -3.84, 26.64], [-6.62, 3.81, 28.3], [-6.61, -3.84, 29.95], [-6.62, -1.91, 6.93], [-1.65, 4.78, 8.58], [-6.62, -1.91, 10.23], [-1.66, 4.78, 13.52], [-6.62, -1.91, 15.18], [-1.66, 4.78, 16.84], [-6.62, -1.91, 20.08], [-1.66, 4.78, 21.74], [-6.62, -1.91, 23.4], [-1.66, 4.77, 26.65], [-6.62, -1.93, 28.29], [-1.65, 4.75, 29.96], [-1.65, 6.69, 6.93], [-1.65, -0.96, 8.58], [-1.65, 6.69, 10.23], [-1.66, -0.96, 13.52], [-1.66, 6.69, 15.18], [-1.66, -0.96, 16.84], [-1.66, 6.69, 20.08], [-1.66, -0.96, 21.74], [-1.66, 6.69, 23.4], [-1.65, -0.97, 26.65], [-1.66, 6.67, 28.31], [-1.66, -0.97, 29.97], [-2.45, 4.06, 62.19], [-6.59, -1.19, 60.48], [-1.63, 6.45, 58.41], [-2.46, 4.06, 56.37], [-6.6, -1.19, 54.64], [-1.63, 6.45, 51.61], [-5.77, 1.2, 49.89], [-6.6, -1.19, 47.84], [-1.63, 6.45, 45.79], [-5.77, 1.2, 44.07], [-6.6, -1.19, 41.04], [-1.63, 6.45, 39.31], [-2.45, 4.06, 37.26], [-6.6, -1.19, 35.21], [-1.63, 6.45, 33.48], [-1.63, -0.24, 62.19], [-7.42, 3.11, 60.48], [-0.8, 2.15, 58.41], [-1.63, -0.24, 56.37], [-7.42, 3.11, 54.64], [-0.8, 2.15, 51.61], [-4.94, -3.1, 49.89], [-7.42, 3.11, 47.84], [-0.8, 2.15, 45.79], [-4.94, -3.1, 44.07], [-7.42, 3.11, 41.04], [-0.8, 2.15, 39.31], [-1.63, -0.25, 37.26], [-7.43, 3.1, 35.2], [-0.84, 2.15, 33.51], [-5.76, 1.2, 62.19], [-3.28, 1.68, 60.48], [-4.94, 3.59, 58.41], [-5.77, 1.2, 56.37], [-3.29, 1.67, 54.64], [-4.94, 3.59, 51.61], [-2.46, 4.06, 49.89], [-3.29, 1.67, 47.84], [-4.94, 3.59, 45.79], [-2.46, 4.06, 44.07], [-3.29, 1.67, 41.04], [-4.94, 3.59, 39.31], [-5.78, 1.19, 37.26], [-3.29, 1.67, 35.24], [-4.94, 3.55, 33.49], [-4.94, -3.1, 62.19], [-4.11, 5.98, 60.48], [-4.11, -0.71, 58.41], [-4.94, -3.1, 56.37], [-4.11, 5.97, 54.64], [-4.11, -0.71, 51.61], [-1.63, -0.24, 49.89], [-4.11, 5.97, 47.84], [-4.11, -0.71, 45.79], [-1.63, -0.24, 44.07], [-4.11, 5.97, 41.04], [-4.11, -0.71, 39.31], [-4.94, -3.11, 37.26], [-4.11, 5.96, 35.21], [-4.09, -0.72, 33.5]], "largest_force_eV_per_A": 0.027}, "notes_on_the_results": {"warnings": ["Spin–orbit coupling may close or invert Bi₂Te₃'s gap, so its edges may be out by a few tenths of an eV.", "The comparison with measurements had no search of the whole zone, and took every spin–orbit shift from r²SCAN, so it doesn't test how the edges of Bi₂Te₃ are found here."]}, "run_times": ["structure search with the learned potential PET-MAD and D3 (144 atoms): 132 s on 16 vCPUs (AMD EPYC).", "r²SCAN+rVV10 potentials and edges of a bulk crystal in our DFT code, 2 runs (5 to 6 atoms): 5 to 7 s each on 16 vCPUs (AMD EPYC).", "HSE06 band edges of a bulk crystal in our DFT code, 2 runs (5 to 6 atoms): 9 to 10 s each on 16 vCPUs (AMD EPYC).", "r²SCAN+rVV10 relaxation of a slab in our DFT code, 3 runs (60 to 144 atoms): 59 to 274 s each on 16 vCPUs (AMD EPYC).", "r²SCAN+rVV10 single point of a slab in our DFT code (144 atoms): 506 s on 60 vCPUs (Intel Xeon).", "r²SCAN+rVV10 single point of a slab in our DFT code, 2 runs (60 to 84 atoms): 74 to 140 s each on 16 vCPUs (AMD EPYC).", "HSE06 band edges of MoSe₂, at listed points and over the zone, in our DFT code (6 atoms): 13 s on 16 vCPUs (AMD EPYC).", "HSE06 band edges of Bi₂Te₃, at listed points and over the zone, in our DFT code (5 atoms): 14 s on 16 vCPUs (AMD EPYC).", "HSE06 band edges of Bi₂Te₃ over the zone, without and with spin–orbit coupling, each started from r²SCAN, in our DFT code (5 atoms): 174 s on 16 vCPUs (Intel Xeon)."]}